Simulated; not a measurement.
{"film": "amorphous In–Ga–Mg oxide (In:Ga:Mg = 1:1:1)", "defect": "one H in an oxygen vacancy", "series": "Single H atoms in oxygen vacancies in amorphous In–Ga–Mg oxide (In:Ga:Mg = 1:1:1), from site to site", "method": "Plane-wave PAW DFT in our DFT code, at the one k-point (¼, ¼, ¼) and at the film's own fixed lattice. r²SCAN found the structures, with the middle of a smooth cutoff at 330 eV in the searches and then at 540 eV. HSE06, DD-PBE0 and HISS are single points at those structures, at 510 eV. DD-PBE0 has 1/ε∞ = 0.3 of exact exchange, by the film's calculated ε∞, and HISS is a double range-separated hybrid. An even number of electrons was relaxed without spin, and then tested for a lower magnetic state in r²SCAN, but in the hybrids only at saddles with a narrow gap. \"HSE06, relaxed\" is no single point, but has each structure converged again in HSE06. At each charge DFT relaxed starting structures about the site, and for a full shell that stayed there a learned potential proposed more. The lowest form at the site was taken, which needn't be the lowest in the cell. Where hops were searched, it then settled, step by step, into any lower minimum that it reaches with its electrons kept, either over less than 0.2 eV or, if that minimum is no hop away, by a way no higher than its lowest hop. Values are for the settled form unless they say otherwise. Only forms with the H on metal were searched, and a hydroxyl beside trapped electrons may lie lower, as one did by 1.1 eV in r²SCAN in a cell of amorphous SnO₂. Further electrons count as the defect's if a metal within 4.2 Å of the H has a good share of them, so their trap may be a new bond beside it. Some starts at −1 moved metals, an O or the H by 1 to 3 Å to make room for one, and how fast such a form arises is unknown. The learned potential followed up only the first round of those starts, and only where that gave a new or lower form. A hop moves an O or H by over 1.5 Å to another site, or changes what an H is bonded to. It keeps any trapped electrons at every minimum and saddle on its way, and in r²SCAN has a barrier back of at least 0.15 eV. Its barrier is r²SCAN's highest saddle over the start, with no zero-point energy or correction for images. Where it has several, those within 0.1 eV of that one were tested too, and some lower ones, as where its prefactor is large. Its rate adds the waiting time over any of them that lengthens the wait by a quarter or more in some method. An untested one may still be the slowest. A rate is along that one way, and counts no time in any minimum but the start. A hop's end may fall further. A single hop may be undone, so these aren't the activation energies of diffusion. Climbing-image nudged elastic bands (NEBs) ran towards the likeliest neighbouring minima. A saddle was sought at each hump, and any that converged was relaxed down both sides, until saddles, or NEBs with no hump, joined the two ends, or a few rounds had run. The lowest hops found are given, with each sort of end in turn. Rates are from harmonic transition-state theory with quantum modes and no thermal expansion, times Skodje and Truhlar's tunnelling factor for a parabolic barrier. A prefactor is one saddle's rate divided by exp(−barrier/kT), so it includes the zero-point energy, which the barrier leaves out. Every method's rate has r²SCAN's prefactor, in which any other mode within 15 cm⁻¹ of zero counts as 15. The modes are the whole cell's, at the lower cutoff. Structures and charges are r²SCAN's. A metal counts as bonded to O and to H within 2.65 and 2.45 Å for In, 2.35 and 2.2 Å for Ga and 2.65 and 2.45 Å for Mg. A bond to O is broken or made if it passes that by 0.15 Å on both sides. Coordinates are in Å from the O, the vacant site, the H or the middle of two H.", "film's_making": "The film is modelled by 6 cubic and periodic cells of 154 atoms, with no surface and no hydrogen of their own. They're fully oxidised (In at +3, Ga at +3, Mg at +2), so no cation dopes them, and they have no carriers. A learned potential cooled each from a melt, at 30 K/ps from 1,900 to 700 K, at no pressure. Its cations began mixed at random, and cells so small can't show whether they would separate. r²SCAN relaxed the cells to zero pressure, though a cube keeps a shear stress, mostly of 1 to 2 GPa, and aged them: it put a vacancy (neutral, and +2) or a proton at each O, or a hydride beside each metal atom, relaxed, undid that and relaxed again, and kept forms that were over 0.04 eV lower with no O–O or metal–metal bond. A wider search can still find lower ones. A sputtered or ALD film isn't made so, and its structure may differ.", "known_errors": "A random sample of defects was repeated, across some tens of amorphous oxides of In or Sn with various other cations. At the same structures, 55 r²SCAN barriers differed in VASP by 0.04 eV (root mean square; 5% of their mean). Against the RPA at the same structures, 227 barriers differed by 14% of their mean in r²SCAN, 8% in HSE06, 7% in DD-PBE0 and 18% in HISS (root mean squares). On average r²SCAN's were 7% lower, and HISS's 7% higher. The following tests are of the same methods in amorphous In–Ga–Zn oxides, and not in this film. At 34 sites r²SCAN's search was repeated with twice the effort and another seed. Of their 50 lowest barriers, 37 stayed within 0.05 eV. The rest moved by a median of 24%, and three several-fold, mostly as the defect began in another form. At the full cutoff and with opposite finite differences, 12 hops' r²SCAN prefactors moved by 0.08 of a decade (root mean square; 20%), but the harmonic approximation itself wasn't tested. Converged again in cells eight times as large, in r²SCAN at the lower cutoff, 61 barriers moved by 0.10 eV (root mean square; 12% of their mean), and most where the defect rearranges the film widely. Nine more had saddles whose filled level lay over r²SCAN's conduction edge or within 0.3 eV of it, and at least four of those ionised. Even with their electrons kept at the defect, the nine fell by 25% on average (17% in HSE06 at those structures), and two by over 75%.", "lab_check": "Nothing that this method gives for defects in this film has been checked against measurements. Against six measured amorphous oxides with Sn or Mg, HSE06's gaps were on average 31% too narrow, and HISS's and DD-PBE0's 12 and 15% off (root mean squares). What follows is of the same method in oxides of In, Ga and Zn alone. We found no measured barrier or rate that is known to be this defect's, so these values are unchecked. Models of films' anneals and transistors' drift that were built on like calculations have missed their tests against measurements.", "cell": {"atoms": "In22 Ga22 Mg22 O88", "side_Å": 12.33, "film's_density_g/cm³": 5.2}, "site": "cell 2, site 153 (Ga2Mg), an O that was chosen at random, apart from its cell's others", "charges": [{"charge": "+1", "start": {"vacant_O_site_in_the_perfect_film": {"its_metals_(and_how_many_O_each_has)": "Ga at 1.82 Å (4 O), Ga at 1.83 Å (4 O), Mg at 2.03 Å (4 O)", "Bader_charge_e": -1.4, "electron's_potential_energy_over_the_mean_at_O_eV": -0.89}, "hydrogen_is": "H on metal", "hydrogen": [{"nearest_O_Å": 2.703, "its_metals": "Ga at 1.64 Å (3 O), Ga at 1.69 Å (3 O)", "Bader_charge_e": -0.45}]}, "search": "50 relaxations at neighbouring places, 35 NEBs and 39 saddles", "ionising": "It can give electrons to the conduction band, as it becomes a hydroxyl. In r²SCAN the lowest such way found has its top 2.76 eV over the start. That is only an upper bound, and has no rate, since the band lies well over its true edge at this k-point.", "hops": [{"hop": "H moves among the metals", "saddles_on_the_way": 4, "at_the_highest": "a rearrangement on the way", "H_moves_Å": [1.73], "film's_change": {"furthest_move": "O by 1.74 Å", "move_over_0.5_Å": "3 O, 1 Ga and 1 Mg", "bonds_broken": "1 Ga–O and 5 Mg–O", "bonds_made": "1 In–O and 3 Ga–O"}, "saddle": {"its_unstable_mode_moves_most": "O", "hydrogen": [{"nearest_O_Å": 2.294, "its_metals": "Ga at 1.64 Å (3 O), Ga at 1.76 Å (4 O)", "Bader_charge_e": -0.46}], "moving_O's_metals": "Ga at 1.86 Å (4 O), In at 2.13 Å (6 O), Mg at 2.25 Å (6 O)", "atoms_within_3.5_Å_of_the_moving_O_xyz": "O 0.00 0.00 0.00; Ga -1.08 0.84 1.25; In -0.23 -0.32 -2.10; Mg 1.63 -1.52 -0.26; Ga 0.39 2.33 -0.61; H -0.83 2.41 0.49; O 1.92 -0.34 -1.82; O 0.02 0.44 2.73; O -0.27 1.84 -2.25; O 2.15 1.98 -0.18; O -2.59 -0.18 1.44; O 0.37 -2.63 -1.55; O -2.33 -0.47 -2.08; O 1.38 -2.53 1.53; Mg -2.37 -2.13 0.76; O 3.13 -0.39 1.18; In 1.66 -0.91 2.92", "imaginary_wavenumber_cm⁻¹": 103}, "end": {"hydrogen_is": "H on metal", "hydrogen": [{"nearest_O_Å": 2.709, "its_metals": "Ga at 1.63 Å (3 O), Mg at 2.03 Å (3 O)", "Bader_charge_e": -0.56}]}, "end_over_the_start_eV": {"r²SCAN": 0.15, "HSE06": 0.2, "DD-PBE0": 0.21, "HISS": 0.31}, "barrier_eV": {"r²SCAN": 0.48, "HSE06": 0.6, "DD-PBE0": 0.65, "HISS": 0.8, "HSE06, relaxed": 0.65}, "barrier's_range_across_methods": {"eV": 0.32, "percent_of_their_mean": 51}, "zero-point_change_eV": -0.1, "other_saddles_that_slow_it": [{"over_r²SCAN's_highest_eV": {"r²SCAN": 0.0, "HSE06": 0.05, "DD-PBE0": 0.06, "HISS": 0.1}, "imaginary_wavenumber_cm⁻¹": 127, "zero-point_change_eV": -0.14, "prefactor_THz": {"100 °C": 1300.0, "250 °C": 690.0, "400 °C": 530.0}}, {"over_r²SCAN's_highest_eV": {"r²SCAN": -0.14, "HSE06": -0.14, "DD-PBE0": -0.16, "HISS": -0.19}, "imaginary_wavenumber_cm⁻¹": 78, "zero-point_change_eV": -0.1, "prefactor_THz": {"100 °C": 120.0, "250 °C": 72.0, "400 °C": 58.0}}], "rates": {"100 °C": {"prefactor_THz": 320.0, "log10_of_the_rate_per_second": {"r²SCAN": 7.9, "HSE06": 6.1, "DD-PBE0": 5.3, "HISS": 2.8, "HSE06, relaxed": 5.4}, "range_in_decades": 5.1, "H's_rate_over_D's": 1.1}, "250 °C": {"prefactor_THz": 220.0, "log10_of_the_rate_per_second": {"r²SCAN": 9.6, "HSE06": 8.3, "DD-PBE0": 7.7, "HISS": 6.0, "HSE06, relaxed": 7.8}, "range_in_decades": 3.6, "H's_rate_over_D's": 1.0}, "400 °C": {"prefactor_THz": 180.0, "log10_of_the_rate_per_second": {"r²SCAN": 10.5, "HSE06": 9.5, "DD-PBE0": 9.1, "HISS": 7.8, "HSE06, relaxed": 9.1}, "range_in_decades": 2.7, "H's_rate_over_D's": 1.0}}, "notes": ["At the end, relaxing in HSE06 led to another structure, with a move of 1.8 Å, so that has no value.", "Its rates, and H's over D's (in r²SCAN), count the other saddles given too, while the barrier and the prefactor beside them are those of r²SCAN's highest alone. A height over it is from single points at both saddles, as the search left them, with spin tested only at a narrow gap. Relaxed HSE06 takes HSE06's."]}, {"hop": "from H on metal to a hydroxyl", "saddles_on_the_way": 3, "H_moves_Å": [2.05], "film's_change": {"furthest_move": "Ga by 1.32 Å", "move_over_0.5_Å": "2 Ga, 2 O and 1 Mg", "bonds_broken": "1 Ga–O and 2 Mg–O", "bonds_made": "2 In–O and 2 Ga–O"}, "saddle": {"its_unstable_mode_moves_most": "H", "hydrogen": [{"nearest_O_Å": 1.42, "next_O_Å": 2.66, "between_those_O_Å": 2.86, "nearest_O's_metals": "Mg at 2.03 Å (5 O), In at 2.07 Å (5 O), In at 2.23 Å (6 O)", "its_metals": "Ga at 1.69 Å (3 O), Mg at 2.38 Å (5 O)", "Bader_charge_e": -0.04}], "atoms_within_3.5_Å_of_the_moving_H_xyz": "H 0.00 0.00 0.00; O -0.14 0.39 1.36; Ga 0.43 -1.53 -0.55; Mg 1.88 0.18 1.45; O 1.50 -1.92 1.05; Mg 0.28 1.73 -2.12; O -0.93 2.56 -0.72; O -1.01 -2.68 -0.16; In -0.06 2.62 1.21; In -1.93 -0.01 2.32; O 2.05 2.18 0.89; O -3.15 -0.19 0.64; Mg -2.80 1.67 -0.07; O 1.55 -2.55 -1.66", "imaginary_wavenumber_cm⁻¹": 1154}, "end": {"hydrogen_is": "a hydroxyl", "hydrogen": [{"nearest_O_Å": 0.987, "next_O_Å": 2.76, "between_those_O_Å": 3.15, "nearest_O's_metals": "Mg at 2.10 Å (5 O), In at 2.12 Å (5 O), In at 2.36 Å (6 O)", "Bader_charge_e": 0.5}], "trapped_electrons": {"of_the_highest_filled_level": "Ga with 3 O has 33% (and gains 1.12 e)"}}, "end_over_the_start_eV": {"r²SCAN": 0.6, "HSE06": 0.67, "DD-PBE0": 0.72, "HISS": 0.93, "HSE06, relaxed": 0.69}, "barrier_eV": {"r²SCAN": 1.2, "HSE06": 1.34, "DD-PBE0": 1.41, "HISS": 1.6, "HSE06, relaxed": 1.36}, "barrier's_range_across_methods": {"eV": 0.39, "percent_of_their_mean": 29}, "zero-point_change_eV": -0.11, "rates": {"100 °C": {"prefactor_THz": 490.0, "log10_of_the_rate_per_second": {"r²SCAN": -1.6, "HSE06": -3.5, "DD-PBE0": -4.4, "HISS": -6.9, "HSE06, relaxed": -3.7}, "range_in_decades": 5.3, "H's_rate_over_D's": 3.4}, "250 °C": {"prefactor_THz": 160.0, "log10_of_the_rate_per_second": {"r²SCAN": 2.6, "HSE06": 1.3, "DD-PBE0": 0.6, "HISS": -1.2, "HSE06, relaxed": 1.1}, "range_in_decades": 3.8, "H's_rate_over_D's": 2.1}, "400 °C": {"prefactor_THz": 100.0, "log10_of_the_rate_per_second": {"r²SCAN": 5.0, "HSE06": 3.9, "DD-PBE0": 3.4, "HISS": 2.0, "HSE06, relaxed": 3.8}, "range_in_decades": 3.0, "H's_rate_over_D's": 1.8}}}, {"hop": "H moves among the metals", "saddles_on_the_way": 2, "H_moves_Å": [2.29], "film's_change": {"furthest_move": "O by 3.06 Å", "move_over_0.5_Å": "5 O, 1 Mg and 1 Ga", "bonds_broken": "1 In–O, 1 Ga–O and 7 Mg–O", "bonds_made": "3 In–O, 2 Ga–O and 2 Mg–O"}, "saddle": {"its_unstable_mode_moves_most": "O", "hydrogen": [{"nearest_O_Å": 2.298, "its_metals": "Ga at 1.67 Å (4 O), Mg at 1.81 Å (3 O)", "Bader_charge_e": -0.58}], "moving_O's_metals": "Ga at 1.77 Å (4 O), Ga at 1.90 Å (4 O), Mg at 2.54 Å (3 O), In at 2.63 Å (6 O)", "atoms_within_3.5_Å_of_the_moving_O_xyz": "O 0.00 0.00 0.00; Ga -0.45 -0.48 1.65; Ga 1.35 1.25 -0.48; H 0.44 2.34 0.39; O 0.87 0.62 -2.19; Mg -1.17 2.22 -0.43; In 0.77 -1.53 -1.99; O -1.74 -1.76 1.59; O -1.25 -1.84 -1.94; O -0.71 1.01 2.79; O 0.96 -1.14 2.71; O 3.06 0.59 0.02", "imaginary_wavenumber_cm⁻¹": 149}, "end": {"hydrogen_is": "H on metal", "hydrogen": [{"nearest_O_Å": 2.178, "its_metals": "Ga at 1.74 Å (4 O), Mg at 1.82 Å (3 O)", "Bader_charge_e": -0.59}]}, "end_over_the_start_eV": {"r²SCAN": 1.06, "HSE06": 1.02, "DD-PBE0": 0.99, "HISS": 1.03}, "barrier_eV": {"r²SCAN": 1.31, "HSE06": 1.33, "DD-PBE0": 1.32, "HISS": 1.38, "HSE06, relaxed": 1.39}, "barrier's_range_across_methods": {"eV": 0.07, "percent_of_their_mean": 5}, "zero-point_change_eV": 0.0, "rates": {"100 °C": {"prefactor_THz": 3.0, "log10_of_the_rate_per_second": {"r²SCAN": -5.3, "HSE06": -5.4, "DD-PBE0": -5.3, "HISS": -6.2, "HSE06, relaxed": -6.2}, "range_in_decades": 1.0, "H's_rate_over_D's": 1.0}, "250 °C": {"prefactor_THz": 3.2, "log10_of_the_rate_per_second": {"r²SCAN": -0.1, "HSE06": -0.3, "DD-PBE0": -0.2, "HISS": -0.8, "HSE06, relaxed": -0.8}, "range_in_decades": 0.7, "H's_rate_over_D's": 1.0}, "400 °C": {"prefactor_THz": 3.3, "log10_of_the_rate_per_second": {"r²SCAN": 2.7, "HSE06": 2.6, "DD-PBE0": 2.6, "HISS": 2.2, "HSE06, relaxed": 2.1}, "range_in_decades": 0.5, "H's_rate_over_D's": 1.0}}, "notes": ["At the end, relaxing in HSE06 led to another structure, with a move of 1.7 Å, so that has no value."]}]}], "note_on_the_runs": "A run of rough relaxations has up to four, with the time of all and the steps of the longest.", "run_times": ["rough r²SCAN relaxations of a search, in our DFT code, 18 runs (154 atoms): 315 to 1,703 s each on 4 vCPUs (AMD EPYC, Intel Xeon).", "rough r²SCAN bands, with their saddles and descents, in our DFT code, 35 runs (154 atoms): 101 to 5,176 s each on 4 vCPUs (AMD EPYC, Intel Xeon).", "r²SCAN saddle search and single point, in our DFT code, 4 runs (154 atoms): 409 to 699 s each on 8 vCPUs (AMD EPYC, Intel Xeon).", "single points in HSE06, DD-PBE0, HISS, with the search for lower states, in our DFT code, 5 runs (154 atoms): 38 to 49 s each on one H100.", "HSE06 saddle search and single point, in our DFT code, 2 runs (154 atoms): 734 to 1,218 s each on 16 vCPUs (AMD EPYC, Intel Xeon).", "r²SCAN relaxation and single point, in our DFT code, 3 runs (154 atoms): 213 to 603 s each on 8 vCPUs (Intel Xeon).", "HSE06 relaxation and single point, in our DFT code, 2 runs (154 atoms): 29 to 31 s each on one H100.", "the whole cell's rough r²SCAN force constants, by finite differences, in our DFT code, 6 runs (154 atoms): 145 to 259 s each on one H100.", "single points in HSE06, DD-PBE0, HISS, with the search for lower states, in our DFT code (154 atoms): 847 s on 16 vCPUs (AMD EPYC).", "HSE06 saddle search and single point, in our DFT code (154 atoms): 42 s on one H100.", "HSE06 relaxation and single point, in our DFT code (154 atoms): 346 s on 16 vCPUs (AMD EPYC).", "single points in r²SCAN, HSE06, DD-PBE0, HISS, with the search for lower states, in our DFT code, 3 runs (154 atoms): 37 to 40 s each on one H100."]}